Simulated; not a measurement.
{"property": "how strain changes a point defect's energies", "host": "α-quartz", "formula": "SiO2", "defect": "an interstitial O", "symbol": "O_i", "method": "Plane-wave PAW DFT, in a supercell of 144 sites with one k-point away from Γ, Gaussian smearing of 0.01 eV and no symmetry, at 0 K and without vibrations, dispersion or spin–orbit coupling. Each charge starts from its own lowest site, structure and spin, which a search of many sites, rebonded shapes and random moves had found in r²SCAN and HSE06, without strain and with an older build. HSE06 relaxed the atoms to 0.005 eV/Å without strain, and to 0.01 at each strain of the series. DD-r²SCAN and r²SCAN each moved the atoms again, without strain. Each method has its own lattice and elastic constants, and its cutoff's middle is 510 eV in HSE06, 570 eV in DD-r²SCAN and 570 eV in r²SCAN. DD-r²SCAN is a dielectric-dependent global hybrid on r²SCAN, whose 41.7% of exact exchange is the inverse of r²SCAN's optical permittivity. G₀W₀ gives only the slope of the host's gap, on r²SCAN's orbitals and lattice and among 4×4×2 k-points, and warned that its gap or screening isn't converged. Each relaxed cell was searched for lower electronic states, with an open shell's net spin held. A strained one starts from the unstrained structure and magnetic order, so another form may come lower under strain. Dipoles come from the stress less the perfect supercell's, averaged over the defect's own symmetry. Charged formation energies have Kumagai and Oba's correction, with r²SCAN's static permittivity and its slope in the strain. Their dipoles take the band edge's own slope, in place of the program's estimated offset.", "known_error": "Against measurements, and as a share of their mean size, HSE06 missed the volumes of 12 dopants in Si, Ge, GaAs and diamond by 20% on average, the pressure shifts of 16 levels in Si, Ge, GaAs and InP by 19%, and the traceless dipoles of 6 defects in Si and diamond by 26%, with every clear sign right. Most of those levels' shifts are largely the band's own. No other host was checked, and so no oxide or nitride.", "definitions": "Strain and stress are positive in tension. The conventional cell's a lies along x and its b in the plane of x and y, and tensors are listed as xx, yy, zz, yz, xz and xy. The elastic dipole is minus the formation energy's slope in the strain, with the atoms' chemical potentials fixed. The relaxation volume is that energy's slope in the pressure, where 1 Å³ is 6.24 meV/GPa. It's the crystal's change of volume at a fixed number of sites. An atom's listed neighbours are only its nearest, and may leave out bonds that are over about a tenth longer. A charged defect's values depend on where its electrons go, and have the Fermi level tied to the valence band's top unless they name the conduction band. Where a strain splits either edge, dipoles and slopes take its mean, while the series takes the highest valence state and the lowest conduction one. Under biaxial strain the crystal is a film on the named plane with a free face, and under uniaxial stress a bar along the named direction with free sides, both by linear elasticity. Planes or directions that are alike in HSE06 are listed apart where another method tells them apart. They may be alike only by chance. Otherwise that method's state has less symmetry, or a slight distortion was averaged away in HSE06, and then which of them is singled out is arbitrary. Slopes are for the printed orientation under each equivalent plane or direction. The series takes at each sign the one that lowers the energy most, as if the defect could turn. Each charge is oriented and turned by itself, so the difference of two charges' printed slopes needn't be a level's. The values hold only for the printed form and its copies under the host's symmetry. Any form on an unlike site or along an unlike bond wasn't strained, though it can lie close in energy and have slopes of the other sign.", "notes": ["In this host relaxation volumes, and the slopes that follow from them, can depend on the supercell's size. In r²SCAN a larger supercell changed 5 of 14 tested states' relaxation volumes in this host by 12 to 26%.", "A charged state's volume from the pressure series' energies is rough in this host. A level that involves a strongly relaxed state can depend on the cell. ", "By the search it can also take the charge +1, at which it wasn't strained.", "All the methods share a supercell and k-point that needn't have the host's symmetry. Where an unpaired electron has nearly equal orbitals to choose from, that can pick one or turn the dipole.", "At a biaxial strain of +2% in HSE06, the charge -1 may have changed its form, as an atom moved 0.85 Å and its energy is 197 meV lower than the stresses account for."], "host_crystal": {"space_group": "P3_221", "a_b_c_Å": {"HSE06": [4.982, 4.982, 5.467], "DD-r²SCAN": [4.904, 4.904, 5.392], "r²SCAN": [4.919, 4.919, 5.416]}, "volume_per_atom_Å3": {"HSE06": 13.06, "DD-r²SCAN": 12.48, "r²SCAN": 12.61}, "bulk_modulus_GPa": {"HSE06": 32, "DD-r²SCAN": 36, "r²SCAN": 38}, "elastic_constants_in_HSE06_GPa": {"C11": 87, "C12": -3, "C13": 7, "C14": 20, "C24": -20, "C33": 94, "C44": 55, "C56": 20, "C66": 45}, "band_gap_eV": {"HSE06": 7.7, "DD-r²SCAN": 10.63, "r²SCAN": 6.61}, "gap_under_pressure_meV_per_GPa": {"HSE06": 105.0, "DD-r²SCAN": 129.0, "r²SCAN": 93.1, "G₀W₀": 77.2}, "dipole_to_add_per_unit_charge_for_the_conduction_band_in_HSE06_eV": [3.5, 3.5, 3.0, 0.0, 0.0, 0.0]}, "states": [{"charge": 0, "net_spin_μB": 0, "structure_in_HSE06": {"point_group_within_0.1_Å": "1", "in_words": "One O has 1 O at 1.44 Å and 1 Si at 1.64 Å, and lies 0.68 Å from a site of O, which in the perfect crystal has 2 neighbours at a mean 1.61 Å. One O lies between the sites, with 1 O at 1.44 Å and 1 Si at 1.65 Å. The host's other largest moves are O by 0.54 Å, O by 0.35 Å, O by 0.35 Å and Si by 0.34 Å.", "nearest_atoms_Å": ["O 0.42 0.13 -0.57", "O -0.42 -0.13 0.57", "Si -0.11 1.24 1.42", "Si 1.27 -1.24 -0.89", "O 2.24 -0.64 -2.02", "O -1.05 0.96 2.69", "O -2.61 2.20 4.25"]}, "Bader_charges_and_volumes_in_HSE06": "O -0.88 e and 13.7 Å³; O -0.83 e and 15.0 Å³; the perfect host's O -1.68 e and 18.2 Å³; the perfect host's Si +3.35 e and 2.7 Å³", "elastic_dipole_eV": {"HSE06": [3.5, 0.8, 6.0, 2.7, -5.7, -2.6], "DD-r²SCAN": [3.6, 1.0, 6.7, 2.7, -6.0, -2.1], "r²SCAN": [3.7, 1.4, 6.9, 2.5, -5.6, -1.7]}, "relaxation_volume_Å3": {"HSE06": 16.2, "DD-r²SCAN": 15.7, "r²SCAN": 15.8}, "slopes_of_the_formation_energy": {"meV_per_%_of_biaxial_strain": {"(0 0 1)": {"HSE06": -33, "DD-r²SCAN": -35, "r²SCAN": -36}}, "meV_per_%_of_strain_under_uniaxial_stress": {"[1 0 0]": {"HSE06": -20, "DD-r²SCAN": -18, "r²SCAN": -20}, "[1 1 0]": {"HSE06": -9, "DD-r²SCAN": -13, "r²SCAN": -13}, "[0 1 0]": {"HSE06": -19, "DD-r²SCAN": -13, "r²SCAN": -12}}}}, {"charge": -1, "net_spin_μB": 1, "structure_in_HSE06": {"point_group_within_0.04_Å": "1", "in_words": "One O lies between the sites, with 2 Si at 1.71 to 1.83 Å and 1 O at 1.98 Å. One O lies between the sites, with 2 Si at 1.69 to 1.79 Å and 1 O at 1.98 Å. A site of O, which in the perfect crystal has 2 neighbours at a mean 1.61 Å, is empty, with 2 Si at 1.47 to 1.50 Å from its middle. The largest moments, in μB, are 0.52 on O and 0.43 on O.", "nearest_atoms_Å": ["O 0.76 0.00 -0.62", "O -0.82 -0.04 0.59", "Si 0.39 -1.22 0.71", "Si -0.74 0.69 -1.05"]}, "Bader_charges_and_volumes_in_HSE06": "O -1.22 e and 15.3 Å³; O -1.31 e and 14.6 Å³", "elastic_dipole_eV": {"HSE06": [-0.7, 3.1, 2.5, -3.8, -0.2, 2.6], "DD-r²SCAN": [0.4, 3.2, 2.9, -3.9, -0.2, 2.6], "r²SCAN": [1.0, 2.7, 3.0, -3.8, 0.0, 2.4]}, "relaxation_volume_Å3": {"HSE06": 7.8, "DD-r²SCAN": 9.3, "r²SCAN": 9.0}, "relaxation_volume_with_the_Fermi_level_at_the_conduction_band_Å3": {"HSE06": -9.0, "DD-r²SCAN": -11.4, "r²SCAN": -5.9}, "slopes_of_the_formation_energy": {"meV_per_%_of_biaxial_strain": {"(0 0 1)": {"HSE06": -20, "DD-r²SCAN": -31, "r²SCAN": -30}}, "meV_per_%_of_strain_under_uniaxial_stress": {"[1 0 0]": {"HSE06": -4, "DD-r²SCAN": -14, "r²SCAN": -16}, "[1 1 0]": {"HSE06": -37, "DD-r²SCAN": -39, "r²SCAN": -35}, "[0 1 0]": {"HSE06": 12, "DD-r²SCAN": 13, "r²SCAN": 14}}}}, {"charge": -2, "net_spin_μB": 0, "structure_in_HSE06": {"point_group_within_0.1_Å": "1", "in_words": "One O lies between the sites, with 2 Si at 1.67 to 1.76 Å. One O lies between the sites, with 1 Si at 1.57 Å and 1 Si at 1.75 Å. One O lies between the sites, with 2 Si at 1.67 to 1.75 Å. A site of O, which in the perfect crystal has 2 neighbours at a mean 1.61 Å, is empty, with 2 Si at 1.32 to 1.45 Å from its middle. A site of O, which in the perfect crystal has 2 neighbours at a mean 1.61 Å, is empty, with 2 Si at 1.57 to 1.66 Å from its middle. The host's other largest moves are O by 0.55 Å, O by 0.38 Å and Si by 0.33 Å.", "nearest_atoms_Å": ["O -0.99 -1.33 0.85", "O 1.07 1.46 0.40", "O -0.14 -0.19 -0.89", "Si -0.96 -1.72 -0.78", "Si -0.03 0.14 0.74", "Si 1.44 2.40 -0.79", "O 1.68 3.88 -0.14", "O 3.75 5.38 -0.02"]}, "Bader_charges_and_volumes_in_HSE06": "O -1.65 e and 16.3 Å³; O -1.66 e and 16.7 Å³; O -1.65 e and 15.8 Å³", "elastic_dipole_eV": {"HSE06": [7.6, 8.3, -1.1, 1.3, -0.3, 0.1], "DD-r²SCAN": [8.7, 9.6, -0.6, 1.4, -0.6, 0.3], "r²SCAN": [8.5, 9.7, -0.1, 1.2, -0.8, 0.5]}, "relaxation_volume_Å3": {"HSE06": 27.0, "DD-r²SCAN": 28.5, "r²SCAN": 27.7}, "relaxation_volume_with_the_Fermi_level_at_the_conduction_band_Å3": {"HSE06": -6.7, "DD-r²SCAN": -12.8, "r²SCAN": -2.1}, "slopes_of_the_formation_energy": {"meV_per_%_of_biaxial_strain": {"(0 0 1)": {"HSE06": -161, "DD-r²SCAN": -184, "r²SCAN": -183}}, "meV_per_%_of_strain_under_uniaxial_stress": {"[1 0 0]": {"HSE06": -69, "DD-r²SCAN": -68, "r²SCAN": -65}, "[1 1 0]": {"HSE06": -83, "DD-r²SCAN": -89, "r²SCAN": -89}, "[0 1 0]": {"HSE06": -79, "DD-r²SCAN": -79, "r²SCAN": -75}}}}], "levels": [{"transition": "(0/-1)", "above_the_valence_band_eV": {"HSE06": 4.19, "DD-r²SCAN": 5.8, "r²SCAN": 3.09}, "growth_of_its_distance_from_the_valence_band_meV_per_GPa": {"HSE06": -53, "DD-r²SCAN": -40, "r²SCAN": -42}, "growth_of_its_distance_from_the_conduction_band_meV_per_GPa": {"HSE06": 158, "DD-r²SCAN": 169, "r²SCAN": 135}}, {"transition": "(-1/-2)", "above_the_valence_band_eV": {"HSE06": 4.4, "DD-r²SCAN": 6.29, "r²SCAN": 3.76}, "growth_of_its_distance_from_the_valence_band_meV_per_GPa": {"HSE06": 119, "DD-r²SCAN": 120, "r²SCAN": 117}, "growth_of_its_distance_from_the_conduction_band_meV_per_GPa": {"HSE06": -14, "DD-r²SCAN": 9, "r²SCAN": -24}}], "agreement_of_the_methods": "Each of the defect's volumes and slopes has 3 methods. Of the 21 that aren't close to zero, they differ on the sign of 1 (the shift of (-1/-2) from the conduction band), and their range is a median 16% of the largest size. They agree on the order of the charges' volumes.", "series_in_HSE06": {"hydrostatic_pressure": {"volume_change_%": [-1.5, 0.0, 1.5], "pressure_GPa": [0.52, 0.0, -0.45], "band_gap_eV": [7.754, 7.702, 7.649], "charge_0": {"change_in_formation_energy_meV": [50, 0, -46], "mean_distance_from_O_to_its_1_nearest_O_Å": [1.44, 1.44, 1.439]}, "charge_-1": {"change_in_formation_energy_meV": [26, 0, -25], "mean_distance_from_O_to_its_2_nearest_Si_Å": [1.755, 1.756, 1.758]}, "charge_-2": {"change_in_formation_energy_meV": [89, 0, -91], "mean_distance_from_O_to_its_2_nearest_Si_Å": [1.692, 1.694, 1.696]}, "(0/-1)_above_the_valence_band_eV": [4.163, 4.187, 4.208], "(-1/-2)_above_the_valence_band_eV": [4.466, 4.403, 4.337]}, "biaxial_strain_on_(0 0 1)": {"strain_%": [-2.0, -1.0, 0.0, 1.0, 2.0], "stress_GPa": [-1.82, -0.88, 0.0, 0.78, 1.53], "volume_change_per_unit_strain": 1.85, "band_gap_eV": [7.834, 7.768, 7.702, 7.633, 7.55], "rise_of_the_valence_top_beyond_its_mean_slope_meV": [-1, -1, 0, 4, 21], "charge_0": {"change_in_formation_energy_meV": [71, 34, 0, -32, -62], "mean_distance_from_O_to_its_1_nearest_O_Å": [1.442, 1.441, 1.44, 1.439, 1.437]}, "charge_-1": {"change_in_formation_energy_meV": [53, 24, 0, -23, -320], "mean_distance_from_O_to_its_2_nearest_Si_Å": [1.754, 1.755, 1.756, 1.756, 1.775]}, "charge_-2": {"change_in_formation_energy_meV": [344, 170, 0, -171, -362], "mean_distance_from_O_to_its_2_nearest_Si_Å": [1.688, 1.691, 1.694, 1.697, 1.7]}, "(0/-1)_above_the_valence_band_eV": [4.169, 4.176, 4.187, 4.195, 3.929], "(-1/-2)_above_the_valence_band_eV": [4.694, 4.55, 4.403, 4.256, 4.361]}, "uniaxial_stress_along_[1 0 0]_unless_another_is_named": {"strain_%": [-1.0, 0.0, 1.0], "stress_GPa": [-0.8, 0.0, 0.8], "volume_change_per_unit_strain": 0.89, "band_gap_eV": [7.733, 7.702, 7.657], "rise_of_the_valence_top_beyond_its_mean_slope_meV": [0, 0, 13], "charge_0": {"direction": ["[1 1 0]", null, "[1 0 0]"], "change_in_formation_energy_meV": [12, 0, -21], "mean_distance_from_O_to_its_1_nearest_O_Å": [1.44, 1.44, 1.44]}, "charge_-1": {"direction": ["[0 1 0]", null, "[1 1 0]"], "change_in_formation_energy_meV": [-11, 0, -51], "mean_distance_from_O_to_its_2_nearest_Si_Å": [1.756, 1.756, 1.756]}, "charge_-2": {"direction": ["[1 0 0]", null, "[1 1 0]"], "change_in_formation_energy_meV": [73, 0, -109], "mean_distance_from_O_to_its_2_nearest_Si_Å": [1.693, 1.694, 1.696]}, "(0/-1)_above_the_valence_band_eV": [4.164, 4.187, 4.157], "(-1/-2)_above_the_valence_band_eV": [4.487, 4.403, 4.345]}}, "run_times": ["HSE06 relaxation and search for lower states of the perfect supercell, in the DFT code (144 atoms): 24 s on one H200.", "HSE06 relaxation and search for lower states, in the DFT code, 5 runs (145 atoms): 23 to 28 s each on one H200.", "HSE06 relaxations and searches for lower states under strain of the perfect supercell, in the DFT code, 2 runs (144 atoms): 36 to 37 s each on one H100.", "HSE06 relaxations and searches for lower states under strain of the perfect supercell, in the DFT code, 3 runs (144 atoms): 38 to 68 s each on one H200.", "HSE06 relaxations and searches for lower states under strain, in the DFT code, 3 runs (145 atoms): 121 to 149 s each on one H200.", "DD-r²SCAN relaxation and search for lower states of the perfect supercell, in the DFT code (144 atoms): 47 s on one H200.", "DD-r²SCAN relaxation and search for lower states, in the DFT code, 3 runs (145 atoms): 36 to 45 s each on one H200.", "r²SCAN relaxation and search for lower states of the perfect supercell, in the DFT code (144 atoms): 97 s on 8 vCPUs (AMD EPYC).", "r²SCAN relaxation and search for lower states, in the DFT code, 3 runs (145 atoms): 80 to 144 s each on 8 vCPUs (AMD EPYC)."]}